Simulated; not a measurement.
{"formula": "LaPtSnSi", "space_group": "P2_1/m", "property": "Bader charges", "method": {"name": "r²SCAN, with Bader's analysis of the density", "program": "our DFT code", "known_error": "In our tests on over 100 crystals, our DFT code's and VASP's mean charges of an element differed by 0.01 e in the median, and by about 0.3 e at most, in perchlorates, where our DFT code's match a calculation with all the electrons."}, "notes": ["A Bader charge is not an oxidation state: in a salt it's usually smaller, and in an alloy it also counts how the atoms share the space.", "Our own script averages the atoms' charges, and gives any maximum of the density on a bond between two like atoms of a non-metal or metalloid to those atoms.", "Electrons between the atoms, as in an electride, count as an atom's unless the density has a maximum there.", "The values leave out spin–orbit coupling."], "structure": {"cell": {"a": 4.425, "b": 4.469, "c": 9.352, "beta": 102.54}, "sites": [["La", "2e", 0.1355, 0.25, 0.2411], ["Pt", "2e", 0.3068, 0.25, 0.6154], ["Sn", "2e", 0.41, 0.25, 0.9097], ["Si", "2e", 0.7537, 0.25, 0.4986]], "relaxed_in": "r²SCAN", "starting_structure": "a guess, made by putting other elements into another crystal's structure, and relaxing or resizing it with learned potentials"}, "values": {"mean_charges_e": {"La": 1.55, "Pt": -1.78, "Sn": -0.52, "Si": 0.76}, "mean_basin_volumes_Å3": {"La": 22.6, "Pt": 24.6, "Sn": 30.2, "Si": 12.9}}, "ground_state": {"method": "r²SCAN", "program": "our DFT code", "energy_above_hull_meV_per_atom": 0, "magnetic_order": "none"}, "run_times": {"this_property": ["Our DFT code, r²SCAN single point with Bader charges (8 atoms, 504 k-points): 17 s on 16 vCPUs (AMD EPYC)."]}}